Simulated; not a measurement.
{"material": "I-42m Cu₂HgSiTe₄(110) on R-3m RbTbSe₂(10-14)", "family": "junctions of semiconductors and insulators", "design": {"substrate": "RbTbSe2", "film": "Cu2HgSiTe4", "fit": 1}, "method": "One abrupt interface between two stoichiometric slabs in vacuum, at 0 K, with the film strained to the substrate. Indices are on the axes of each space group's standard setting. Each crystal was relaxed beforehand in r²SCAN+rVV10 in VASP. The learned potential PET-MAD ranked its faces and endings, and with D3 chose the arrangement, and but for magnetic metals and some other magnets set the film's thinning and inner displacements and each slab's far face, which DFT holds as they are. r²SCAN+rVV10 in our DFT code (PAW, 480 eV, dipole correction) relaxed up to 6 Å on each side of the interface, and the same atoms of each slab alone, for up to three pairs of endings. The values are those of the pair with the highest work of separation less the cost of its two cuts, which is the potential's less what the bare slabs gain in DFT. Band edges are those of the unstrained bulk crystals in HSE06, plus any spin–orbit shift from r²SCAN in VASP, lined up by the atoms' potentials in each slab's middle, and followed to the interface along any field there.", "check_against_measurements": {"summary": "The valence offsets were compared with published measurements on 103 pairs, whatever face was measured, and the conduction offsets on 40, many of them derived from measured gaps. They were 0.91 and 0.93 eV off (root mean square). Half of the valence offsets were within 0.38 eV, but 19 missed by over 1 eV, and the worst by 3.9 eV. Sorted afterwards, those with a face that is said to be made neutral by a partly filled plane, or with a warning of a field, did no better than predicting no change, and those with a gap of over 6 eV were about 1.2 eV off. The work and the dipole are unchecked. About a fifth of the library was added after this comparison: most of its magnets, ordered alloys and semimetals, every crystal of over 24 atoms, and those with Pr, Nd or a noble gas.", "properties": {"valence offset": {"bar": "missed, with a mean error in a change of 0.92 eV, against a bar of 0.35 and 1.76 for predicting no change", "least_change_taken_as_resolved": "0.95 eV"}, "conduction offset": {"bar": "missed, with a mean error in a change of 0.70 eV, against a bar of 0.35 and 1.42 for predicting no change", "least_change_taken_as_resolved": "0.95 eV"}}}, "known_limit": "Where our DFT code holds a lanthanide's 4f shell in the core, it uses pslibrary's PAW files with an added f projector. That projector was set by agreement with VASP, so a repeat in VASP isn't wholly independent. Our DFT code often warns that a k-mesh, which is shifted off Γ, lacks the crystal's symmetry. For 107 bulk crystals with that warning, the HSE06 gaps were within 0.1 eV of VASP's. Its effect on the slabs is untested.", "warnings": ["Spin–orbit coupling may close or invert Cu₂HgSiTe₄'s gap, which these edges don't allow for, so they may be out by a few tenths of an eV.", "The 4f electrons of Tb are held in the core, as for a trivalent atom, by pslibrary's PAW files with an added f projector that was set by agreement with VASP.", "Nothing tests how far the two crystals would react in time, or whether this interface could be grown. Other faces, endings or oxygen contents can give very different values."], "caution": "Some of these results are doubtful; see the notes after them.", "substrate": {"formula": "RbTbSe2", "space_group": "R-3m", "lattice_lengths_A": [4.215, 4.215, 23.7], "face": "(10-14)", "cells_in_the_ending": 1, "outer_planes_before_relaxing": "RbTbSe, Se at 0.4 Å", "on_the_relaxed_bare_face": "each element's outermost atom lies at a depth of 0.0 Å for Rb, 0.0 Å for Se and 0.5 Å for Tb", "hse06_gap_eV": 2.54, "r2scan_rvv10_gap_without_spin_orbit_coupling_eV": 2.22, "spin_orbit_coupling_included": true, "bare_ionisation_energy_eV": 4.82, "bare_electron_affinity_eV": 2.28}, "film": {"formula": "Cu2HgSiTe4", "space_group": "I-42m", "lattice_lengths_A": [6.121, 6.121, 11.793], "face": "(110)", "cells_in_the_ending": 1, "outer_planes_before_relaxing": "CuTe, HgSiTe₂ at 2.2 Å (the cut goes through a plane of Cu₂Te₂, and leaves it partly filled, with CuTe)", "on_the_relaxed_bare_face": "each element's outermost atom lies at a depth of 0.0 Å for Te, 0.9 Å for Cu, 2.1 Å for Si and 2.7 Å for Hg", "note": "The lattice lengths are the unstrained crystal's, and the bare levels the strained film's.", "hse06_gap_eV": 0.69, "r2scan_rvv10_gap_without_spin_orbit_coupling_eV": 0.3, "spin_orbit_coupling_included": true, "bare_ionisation_energy_eV": 5.25, "bare_electron_affinity_eV": 4.55}, "fit": "3 cells of Cu₂HgSiTe₄(110) on 4 of RbTbSe₂(10-14), with [1-10] along [1-210], in 156.4 Å² and 240 atoms; the film is strained by +4.9% and −2.6% in the plane and −1.6% along its normal", "values": {"valence_offset_eV": 0.57, "conduction_offset_eV": -1.28, "work_of_separation_J_per_m2": 0.41, "shortest_distance_across_A": 2.33, "interface_dipole_eV": 1.0, "alignment": "straddling (type I), with the lower conduction edge in Cu₂HgSiTe₄ and the higher valence edge in Cu₂HgSiTe₄"}, "standard_errors": {}, "definitions": {"valence_offset_eV": "The film's valence edge less the substrate's.", "conduction_offset_eV": "The film's conduction edge less the substrate's.", "work_of_separation_J_per_m2": "The energy to part the interface into two relaxed slabs, with the film still strained.", "shortest_distance_across_A": "The shortest distance between an atom of the substrate and one of the film.", "interface_dipole_eV": "How far joining raises the film's levels against the substrate's, from where a common vacuum level puts them."}, "search": ["the learned potential PET-MAD, with D3's dispersion, relaxed 32 placings, and has a work of separation of 0.42 J/m² for this one", "RbTbSe₂ ends, before relaxing and in one cell of its face, in RbTbSe, Se at 0.4 Å", "Cu₂HgSiTe₄ ends, before relaxing and in one cell of its face, in CuTe, HgSiTe₂ at 2.2 Å (the cut goes through a plane of Cu₂Te₂, and leaves it partly filled, with CuTe)", "the potential has no spin, and was given Y in place of Tb"], "other_endings": [], "bonding": "shortest distance across 2.33 Å (Cu–Se, the film's atom first); contacts within 1.17 times their covalent radii and 0.7 Å of both atoms' shortest: Cu–Se 1.9 per nm² at 2.33–2.38 Å, Te–Tb 1.3 per nm² at 3.16–3.26 Å, Te–Rb 1.9 per nm² at 3.31–4.08 Å", "structure": {"cell_A": [[-8.43, 0.0, 0.0], [-4.215, -18.558, 0.0], [0.0, 0.0, 57.6]], "symbols": "Se Rb Tb Se Se Rb Tb Se Se Rb Tb Se Se Rb Tb Se Se Rb Tb Se Se Rb Tb Se Se Rb Tb Se Se Rb Tb Se Se Rb Tb Se Se Rb Tb Se Se Rb Tb Se Se Rb Tb Se Se Rb Tb Se Se Rb Tb Se Se Rb Tb Se Se Rb Tb Se Se Rb Tb Se Se Rb Tb Se Se Rb Tb Se Se Rb Tb Se Se Rb Tb Se Se Rb Tb Se Se Rb Tb Se Se Rb Tb Se Cu Te Hg Si Te Te Te Cu Cu Te Hg Si Te Te Te Cu Cu Te Hg Si Te Te Te Cu Cu Te Hg Si Te Te Te Cu Cu Te Hg Si Te Te Te Cu Cu Te Hg Si Te Te Te Cu Cu Te Hg Si Te Te Te Cu Cu Te Hg Si Te Te Te Cu Cu Te Hg Si Te Te Te Cu Cu Te Hg Si Te Te Te Cu Cu Te Hg Si Te Te Te Cu Cu Te Hg Si Te Te Te Cu Cu Te Hg Si Te Te Te Cu Cu Te Hg Si Te Te Te Cu Cu Te Hg Si Te Te Te Cu Cu Te Hg Si Te Te Te Cu Cu Te Hg Si Te Te Te Cu Cu Te Hg Si Te Te Te Cu", "substrate_atoms": 96, "positions_from_the_learned_potential_A": [[-8.43, -6.86, 6.87], [-6.32, -0.35, 6.86], [-6.32, -5.05, 7.35], [-4.22, -3.05, 7.32], [-6.32, -4.98, 10.11], [-4.21, -7.69, 10.18], [-4.22, -2.97, 10.2], [-6.32, -1.05, 10.41], [-8.43, -3.08, 13.1], [-6.32, -5.74, 13.32], [-6.32, -1.1, 13.32], [-4.22, -8.41, 13.53], [-6.32, -1.16, 16.21], [-4.22, -3.83, 16.43], [-4.22, -8.47, 16.43], [-6.32, -6.5, 16.64], [-8.42, -8.55, 19.3], [-6.39, -1.92, 19.66], [-6.32, -6.63, 19.53], [-4.22, -4.58, 19.64], [-6.24, -6.62, 22.36], [-8.34, -9.12, 23.32], [-8.45, -4.76, 22.48], [-6.31, -2.85, 22.99], [-4.21, -6.86, 6.87], [-2.1, -0.35, 6.86], [-2.11, -5.05, 7.35], [-8.43, -3.05, 7.32], [-2.11, -4.98, 10.11], [-8.43, -7.69, 10.18], [-8.43, -2.97, 10.2], [-2.11, -1.05, 10.41], [-4.22, -3.08, 13.1], [-2.11, -5.74, 13.32], [-2.11, -1.1, 13.32], [-8.43, -8.41, 13.53], [-2.11, -1.16, 16.21], [-8.43, -3.83, 16.43], [-8.43, -8.47, 16.43], [-2.11, -6.5, 16.64], [-4.21, -8.56, 19.29], [-2.03, -1.95, 19.57], [-2.09, -6.63, 19.5], [-8.41, -4.65, 19.65], [-2.17, -6.69, 22.3], [-4.28, -9.19, 23.07], [-4.13, -4.66, 22.4], [-2.03, -2.84, 22.85], [-8.43, -16.14, 6.87], [-6.32, -9.62, 6.86], [-6.32, -14.33, 7.35], [-4.22, -12.33, 7.32], [-6.32, -14.26, 10.11], [-4.21, -16.97, 10.18], [-4.22, -12.25, 10.2], [-6.32, -10.33, 10.41], [-8.43, -12.35, 13.1], [-6.32, -15.02, 13.32], [-6.32, -10.38, 13.32], [-4.22, -17.69, 13.53], [-6.32, -10.44, 16.21], [-4.22, -13.11, 16.43], [-4.22, -17.75, 16.43], [-6.32, -15.78, 16.64], [-8.42, -17.8, 19.28], [-6.31, -11.18, 19.43], [-6.29, -15.88, 19.54], [-4.23, -13.89, 19.78], [-6.28, -15.81, 22.7], [-4.04, -0.21, 22.41], [-8.38, -13.81, 22.44], [-6.37, -11.9, 22.54], [-4.21, -16.14, 6.87], [-10.53, -9.62, 6.86], [-10.54, -14.33, 7.35], [-8.43, -12.33, 7.32], [-10.54, -14.26, 10.11], [-8.43, -16.97, 10.18], [-8.43, -12.25, 10.2], [-10.54, -10.33, 10.41], [-4.22, -12.35, 13.1], [-10.54, -15.02, 13.32], [-10.54, -10.38, 13.32], [-8.43, -17.69, 13.53], [-10.54, -10.44, 16.21], [-8.43, -13.11, 16.43], [-8.43, -17.75, 16.43], [-10.54, -15.78, 16.64], [-4.23, -17.81, 19.34], [-10.52, -11.14, 19.65], [-10.57, -15.86, 19.61], [-8.42, -13.92, 19.68], [-10.52, -15.76, 22.46], [-12.44, -18.55, 23.95], [-4.19, -13.73, 22.66], [-10.37, -11.87, 22.98], [-11.37, -16.95, 49.83], [-4.5, -18.55, 50.74], [-4.64, -13.99, 47.97], [-8.5, -13.62, 48.64], [-10.52, -15.19, 48.36], [-6.75, -15.48, 48.79], [-4.33, -18.23, 46.59], [-10.57, -10.42, 46.5], [-10.67, -16.78, 46.35], [-4.28, -11.92, 46.17], [-8.53, -13.63, 44.25], [-4.31, -13.63, 44.25], [-6.24, -15.29, 44.25], [-10.81, -15.3, 44.25], [-4.33, -11.98, 42.29], [-10.65, -16.72, 42.12], [-10.65, -10.53, 42.12], [-4.33, -18.17, 41.95], [-4.32, -13.63, 39.99], [-8.53, -13.63, 39.99], [-10.46, -15.29, 39.99], [-6.6, -15.3, 39.99], [-4.33, -18.17, 38.03], [-10.65, -10.53, 37.86], [-6.43, -10.53, 37.87], [-4.33, -11.98, 37.69], [-8.53, -13.63, 35.73], [-4.31, -13.63, 35.73], [-6.24, -15.29, 35.74], [-10.81, -15.3, 35.73], [-4.33, -11.98, 33.78], [-10.65, -16.72, 33.6], [-10.65, -10.53, 33.61], [-4.33, -18.17, 33.43], [-4.32, -13.63, 31.47], [-8.53, -13.63, 31.47], [-10.46, -15.29, 31.48], [-6.6, -15.3, 31.48], [-4.3, -18.14, 29.54], [-10.66, -10.47, 29.25], [-10.63, -16.6, 29.26], [-4.35, -11.95, 29.26], [-8.71, -14.11, 27.73], [-4.35, -13.68, 27.4], [-6.27, -15.41, 27.19], [-11.0, -15.44, 26.99], [-4.77, -12.25, 25.44], [-7.03, -16.37, 24.91], [-2.94, -4.57, 49.83], [-4.5, -6.18, 50.74], [-4.64, -1.62, 47.97], [-8.5, -1.25, 48.64], [-2.09, -2.82, 48.36], [-6.75, -3.1, 48.79], [-4.33, -5.86, 46.59], [-6.36, -16.61, 46.5], [-2.24, -4.41, 46.35], [-8.49, -18.11, 46.17], [-8.53, -1.26, 44.25], [-4.31, -1.25, 44.25], [-6.24, -2.92, 44.25], [-2.38, -2.93, 44.25], [-8.54, -18.17, 42.29], [-2.22, -4.35, 42.12], [-6.43, -16.72, 42.12], [-4.33, -5.79, 41.95], [-4.32, -1.26, 39.99], [-8.53, -1.25, 39.99], [-2.03, -2.92, 39.99], [-6.6, -2.93, 39.99], [-4.33, -5.8, 38.03], [-6.44, -16.72, 37.86], [-10.65, -16.72, 37.87], [-8.54, -18.17, 37.69], [-8.53, -1.26, 35.73], [-4.31, -1.25, 35.73], [-6.24, -2.92, 35.74], [-2.38, -2.93, 35.73], [-8.54, -18.17, 33.78], [-2.22, -4.35, 33.6], [-6.43, -16.72, 33.61], [-4.33, -5.79, 33.43], [-4.32, -1.26, 31.47], [-8.53, -1.25, 31.47], [-2.03, -2.92, 31.48], [-6.6, -2.93, 31.48], [-4.28, -5.79, 29.5], [-6.45, -16.75, 29.36], [-2.19, -4.17, 29.2], [-8.57, -18.14, 29.3], [-8.74, -1.73, 27.77], [-4.34, -1.11, 27.29], [-6.23, -2.88, 27.26], [-2.59, -2.94, 26.93], [-8.95, -17.95, 25.53], [-6.92, -3.86, 25.02], [-7.15, -10.76, 49.83], [-8.71, -12.36, 50.74], [-8.85, -7.81, 47.97], [-4.28, -7.44, 48.64], [-6.31, -9.0, 48.36], [-2.53, -9.29, 48.79], [-8.55, -12.05, 46.59], [-6.36, -4.24, 46.5], [-6.46, -10.6, 46.35], [-8.49, -5.74, 46.17], [-4.32, -7.45, 44.25], [-8.53, -7.44, 44.25], [-10.46, -9.1, 44.25], [-6.6, -9.11, 44.25], [-8.54, -5.8, 42.29], [-6.44, -10.53, 42.12], [-6.43, -4.35, 42.12], [-8.54, -11.98, 41.95], [-8.53, -7.45, 39.99], [-4.31, -7.44, 39.99], [-6.24, -9.1, 39.99], [-2.38, -9.11, 39.99], [-8.54, -11.98, 38.03], [-6.44, -4.35, 37.86], [-2.22, -4.35, 37.87], [-8.54, -5.79, 37.69], [-4.32, -7.45, 35.73], [-8.53, -7.44, 35.73], [-10.46, -9.1, 35.74], [-6.6, -9.11, 35.73], [-8.54, -5.8, 33.78], [-6.44, -10.53, 33.6], [-6.43, -4.35, 33.61], [-8.54, -11.98, 33.43], [-8.53, -7.45, 31.47], [-4.31, -7.44, 31.47], [-6.24, -9.1, 31.48], [-2.38, -9.11, 31.48], [-8.53, -11.96, 29.5], [-6.46, -4.4, 29.35], [-6.42, -10.4, 29.22], [-8.59, -5.83, 29.19], [-4.34, -7.92, 27.7], [-8.47, -7.38, 27.14], [-10.4, -9.24, 26.93], [-6.68, -9.18, 26.91], [-8.81, -5.5, 25.49], [-10.93, -11.14, 25.2]], "relaxed_positions_A": [[-8.43, -6.86, 6.87], [-6.32, -0.35, 6.86], [-6.32, -5.05, 7.35], [-4.22, -3.05, 7.32], [-6.32, -4.98, 10.11], [-4.21, -7.69, 10.18], [-4.22, -2.97, 10.2], [-6.32, -1.05, 10.41], [-8.43, -3.08, 13.1], [-6.32, -5.74, 13.32], [-6.32, -1.1, 13.32], [-4.22, -8.41, 13.53], [-6.32, -1.16, 16.21], [-4.22, -3.83, 16.43], [-4.22, -8.47, 16.43], [-6.32, -6.5, 16.64], [-8.42, -8.55, 19.32], [-6.38, -1.91, 19.63], [-6.32, -6.62, 19.53], [-4.21, -4.57, 19.65], [-6.25, -6.61, 22.37], [-8.34, -9.11, 23.25], [-8.46, -4.74, 22.46], [-6.33, -2.84, 22.99], [-4.21, -6.86, 6.87], [-2.1, -0.35, 6.86], [-2.11, -5.05, 7.35], [-8.43, -3.05, 7.32], [-2.11, -4.98, 10.11], [-8.43, -7.69, 10.18], [-8.43, -2.97, 10.2], [-2.11, -1.05, 10.41], [-4.22, -3.08, 13.1], [-2.11, -5.74, 13.32], [-2.11, -1.1, 13.32], [-8.43, -8.41, 13.53], [-2.11, -1.16, 16.21], [-8.43, -3.83, 16.43], [-8.43, -8.47, 16.43], [-2.11, -6.5, 16.64], [-4.21, -8.56, 19.3], [-2.04, -1.93, 19.57], [-2.09, -6.63, 19.5], [-8.41, -4.64, 19.65], [-2.17, -6.68, 22.31], [-4.28, -9.19, 22.97], [-4.14, -4.65, 22.39], [-2.05, -2.82, 22.87], [-8.43, -16.14, 6.87], [-6.32, -9.62, 6.86], [-6.32, -14.33, 7.35], [-4.22, -12.33, 7.32], [-6.32, -14.26, 10.11], [-4.21, -16.97, 10.18], [-4.22, -12.25, 10.2], [-6.32, -10.33, 10.41], [-8.43, -12.35, 13.1], [-6.32, -15.02, 13.32], [-6.32, -10.38, 13.32], [-4.22, -17.69, 13.53], [-6.32, -10.44, 16.21], [-4.22, -13.11, 16.43], [-4.22, -17.75, 16.43], [-6.32, -15.78, 16.64], [-8.42, -17.8, 19.29], [-6.32, -11.17, 19.42], [-6.3, -15.87, 19.5], [-4.23, -13.88, 19.79], [-6.29, -15.82, 22.72], [-4.07, -0.19, 22.4], [-8.38, -13.82, 22.43], [-6.38, -11.9, 22.53], [-4.21, -16.14, 6.87], [-10.53, -9.62, 6.86], [-10.54, -14.33, 7.35], [-8.43, -12.33, 7.32], [-10.54, -14.26, 10.11], [-8.43, -16.97, 10.18], [-8.43, -12.25, 10.2], [-10.54, -10.33, 10.41], [-4.22, -12.35, 13.1], [-10.54, -15.02, 13.32], [-10.54, -10.38, 13.32], [-8.43, -17.69, 13.53], [-10.54, -10.44, 16.21], [-8.43, -13.11, 16.43], [-8.43, -17.75, 16.43], [-10.54, -15.78, 16.64], [-4.23, -17.8, 19.36], [-10.52, -11.14, 19.63], [-10.57, -15.86, 19.6], [-8.42, -13.91, 19.68], [-10.53, -15.76, 22.48], [-12.47, -18.55, 23.75], [-4.2, -13.74, 22.65], [-10.37, -11.86, 22.99], [-11.39, -16.96, 49.84], [-4.52, -18.56, 50.75], [-4.66, -14.0, 47.98], [-8.52, -13.63, 48.65], [-10.54, -15.2, 48.38], [-6.77, -15.49, 48.8], [-4.35, -18.24, 46.6], [-10.59, -10.43, 46.51], [-10.69, -16.8, 46.36], [-4.3, -11.94, 46.18], [-8.55, -13.65, 44.26], [-4.33, -13.64, 44.26], [-6.26, -15.3, 44.26], [-10.83, -15.31, 44.26], [-4.35, -11.99, 42.3], [-10.67, -16.73, 42.13], [-10.67, -10.54, 42.14], [-4.35, -18.18, 41.96], [-4.34, -13.65, 40.0], [-8.55, -13.64, 40.0], [-10.48, -15.3, 40.01], [-6.62, -15.31, 40.0], [-4.35, -18.18, 38.05], [-10.67, -10.55, 37.87], [-6.45, -10.54, 37.88], [-4.35, -11.99, 37.7], [-8.55, -13.65, 35.74], [-4.33, -13.64, 35.74], [-6.26, -15.3, 35.75], [-10.83, -15.31, 35.75], [-4.35, -11.99, 33.79], [-10.67, -16.73, 33.62], [-10.67, -10.54, 33.62], [-4.35, -18.18, 33.44], [-4.34, -13.65, 31.49], [-8.55, -13.64, 31.49], [-10.48, -15.3, 31.49], [-6.62, -15.31, 31.49], [-4.33, -18.15, 29.54], [-10.66, -10.47, 29.25], [-10.66, -16.62, 29.29], [-4.35, -11.93, 29.3], [-8.65, -14.08, 27.7], [-4.36, -13.64, 27.42], [-6.25, -15.41, 27.19], [-10.98, -15.38, 27.06], [-4.8, -12.21, 25.47], [-7.02, -16.36, 24.91], [-2.96, -4.59, 49.84], [-4.52, -6.19, 50.75], [-4.66, -1.63, 47.98], [-8.52, -1.26, 48.65], [-2.11, -2.83, 48.38], [-6.77, -3.12, 48.8], [-4.35, -5.87, 46.6], [-6.38, -16.62, 46.51], [-2.26, -4.42, 46.36], [-8.51, -18.12, 46.18], [-8.55, -1.27, 44.26], [-4.33, -1.27, 44.26], [-6.26, -2.93, 44.26], [-2.4, -2.94, 44.26], [-8.56, -18.18, 42.3], [-2.24, -4.36, 42.13], [-6.45, -16.73, 42.14], [-4.35, -5.81, 41.96], [-4.34, -1.27, 40.0], [-8.55, -1.27, 40.0], [-2.05, -2.93, 40.01], [-6.62, -2.94, 40.0], [-4.35, -5.81, 38.05], [-6.46, -16.73, 37.87], [-10.67, -16.73, 37.88], [-8.56, -18.18, 37.7], [-8.55, -1.27, 35.74], [-4.33, -1.27, 35.74], [-6.26, -2.93, 35.75], [-2.4, -2.94, 35.75], [-8.56, -18.18, 33.79], [-2.24, -4.36, 33.62], [-6.45, -16.73, 33.62], [-4.35, -5.81, 33.44], [-4.34, -1.27, 31.49], [-8.55, -1.27, 31.49], [-2.05, -2.93, 31.49], [-6.62, -2.94, 31.49], [-4.3, -5.81, 29.5], [-6.47, -16.75, 29.36], [-2.22, -4.2, 29.24], [-8.59, -18.13, 29.34], [-8.65, -1.72, 27.73], [-4.33, -1.09, 27.32], [-6.19, -2.9, 27.25], [-2.56, -2.92, 27.02], [-8.93, -17.95, 25.55], [-6.9, -3.84, 25.02], [-7.17, -10.77, 49.84], [-8.73, -12.38, 50.75], [-8.87, -7.82, 47.98], [-4.3, -7.45, 48.65], [-6.33, -9.02, 48.38], [-2.55, -9.3, 48.8], [-8.57, -12.06, 46.6], [-6.38, -4.25, 46.51], [-6.48, -10.61, 46.36], [-8.51, -5.75, 46.18], [-4.34, -7.46, 44.26], [-8.55, -7.45, 44.26], [-10.48, -9.12, 44.26], [-6.62, -9.13, 44.26], [-8.56, -5.81, 42.3], [-6.46, -10.55, 42.13], [-6.45, -4.36, 42.14], [-8.56, -11.99, 41.96], [-8.55, -7.46, 40.0], [-4.33, -7.45, 40.0], [-6.26, -9.12, 40.01], [-2.4, -9.13, 40.0], [-8.56, -11.99, 38.05], [-6.46, -4.36, 37.87], [-2.24, -4.36, 37.88], [-8.56, -5.81, 37.7], [-4.34, -7.46, 35.74], [-8.55, -7.45, 35.74], [-10.48, -9.12, 35.75], [-6.62, -9.13, 35.75], [-8.56, -5.81, 33.79], [-6.46, -10.55, 33.62], [-6.45, -4.36, 33.62], [-8.56, -11.99, 33.44], [-8.55, -7.46, 31.49], [-4.33, -7.45, 31.49], [-6.26, -9.12, 31.49], [-2.4, -9.13, 31.49], [-8.54, -11.96, 29.51], [-6.46, -4.4, 29.35], [-6.44, -10.43, 29.25], [-8.6, -5.81, 29.23], [-4.31, -7.91, 27.66], [-8.49, -7.35, 27.18], [-10.4, -9.26, 26.94], [-6.69, -9.15, 26.98], [-8.78, -5.51, 25.51], [-10.96, -11.13, 25.17]], "largest_force_eV_per_A": 0.026}, "notes_on_the_results": {"warnings": ["Cu₂HgSiTe₄'s bare levels, and so the dipole, are those of its partly filled plane, and may be far from a real surface's. So may the line-up, where the crystals hardly bond."]}, "run_times": ["structure search with the learned potential PET-MAD and D3 (240 atoms): 376 s on 16 vCPUs (Intel Xeon).", "r²SCAN+rVV10 potentials and edges of a bulk crystal in our DFT code, 2 runs (4 to 8 atoms): 6 to 10 s each on 16 vCPUs (AMD EPYC).", "HSE06 band edges of a bulk crystal in our DFT code (4 atoms): 34 s on 16 vCPUs (AMD EPYC).", "HSE06 band edges of a bulk crystal in our DFT code (8 atoms): 24 s on 16 vCPUs (AMD EPYC).", "r²SCAN+rVV10 relaxation of a slab in our DFT code (240 atoms): 1,689 s on 60 vCPUs (Intel Xeon).", "r²SCAN+rVV10 single point of a slab in our DFT code (240 atoms): 1,118 s on 60 vCPUs (Intel Xeon).", "r²SCAN+rVV10 relaxation of a slab in our DFT code, 2 runs (96 to 144 atoms): 138 to 384 s each on 16 vCPUs (Intel Xeon).", "r²SCAN+rVV10 single point of a slab in our DFT code, 2 runs (96 to 144 atoms): 150 to 437 s each on 16 vCPUs (Intel Xeon).", "r²SCAN+rVV10 relaxation of a slab in our DFT code, with no result as it stopped with an error, 2 runs: 519 to 521 s each on 16 vCPUs (Intel Xeon)."]}